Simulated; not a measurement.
{"property": "cleavage", "host": "HfO2", "host_structure": "baddeleyite", "plane": "(1 0 1)", "series": ["The cleavage of baddeleyite HfO2", "The cleavage of baddeleyite crystals on (1 0 1)"], "definition": "The work of separation is the energy to part the crystal at a cut, per unit area, and so is the sum of the two new faces' energies. The rigid one moves the two sides apart with no atom relaxed, and the traction is its slope with the opening. The cut is the one with the lowest relaxed work that was found in the plane's own cell, and the lowest work also counts any wider cell that was searched. Griffith's toughness is the stress intensity at which a sharp mode-I crack on this plane releases the lowest work, by anisotropic elasticity in plane strain. It is given as a range over the directions of the crack's front. It leaves out lattice trapping and plastic flow, so a ductile metal's real toughness is far higher. The z axis is the plane's normal, so a slab's upper face is (1 0 1).", "method": "r²SCAN in VASP 6.6.1 (a patched build), on 60 atoms that are 16.8 Å thick, in a cell of 5.18 × 7.93 Å, with about 12.5 Å of vacuum once they're apart. The learned potential PET-MAD ranked 21 cuts of the plane's own cell, and searched the lowest for other forms, in 158 relaxations from shakes and bursts of heat. No wider cell was searched. r²SCAN then relaxed the starts that are listed, and every value and structure here is DFT's. No atom was added or removed, and a reconstruction of a longer period would be missed. Forms in which N or O pairs as in a molecule were left out, where there was any other. Proposed forms in which a layer peels off were left out, since in a metastable crystal they begin another phase. So were clean faces on which the search's heat or hard shakes had put an atom on another element's site, or sunk one metal below another, which takes diffusion. The slab's middle, with 12 of its atoms, was held as in the crystal. The rest was relaxed on 6 k-points, and the energy is on 12 k-points, with Gaussian smearing of 0.07 eV and, where its faces differ, a dipole correction. A relaxation had that only if the slab has a gap and its two vacuum levels differ by over 1 eV. The closed cell has the same points in the plane, and its cut was opened by lengthening its third vector. All values are from plane waves to 600 eV and the PAW datasets Hf_sv_GW and O_GW_new. Stresses were corrected for the basis's Pulay stress. Moments, parallel on each face, were tried on the atoms that lose bonds, in the rigid cut and in any low slab with a gap under 0.6 eV. A magnetic state is given if it's over 4 meV lower, so where moments are just setting in, a traction can be too high by a few per cent of the peak. PBEsol and r²SCAN+rVV10 repeated the key energies, and the traction at r²SCAN's peak, as single points on its structures, strained to their own lattices, but for r²SCAN+rVV10, which is on r²SCAN's. HSE06 repeated the relaxed work on the unstrained structures and 6 k-points, with r²SCAN's change to the finer mesh added. The other functionals had the starting moments of r²SCAN's magnetic states, and tried no others. Bader's charges are from critic2. Neighbours are listed out to 2.49 Å, or to 1.22 times the nearest one's distance if that is more, and gaps are those on the k-mesh. There is no spin–orbit coupling, zero-point motion or temperature.", "known_errors": "On the cases calculated so far, the main method missed its check against published measurements, most of them taken from abstracts or at second hand: Griffith's toughness was off by 31% (0.18 MPa√m) at the median of 37 measured planes of brittle crystals, and too low in 25, and the order was right in 92% of the pairs whose measurements differ by over 30%. The plane of lowest toughness was one that is seen to cleave most readily in 36 of 47 crystals. In a sample of planes, a finer k-mesh or a thicker slab moved the work by under 1%, but by 3% where a face reconstructs deeply. Single points in a second code, our DFT code, on the same structures gave most works within 2%, and all within about 4%. With dispersion a slab still attracts its images: twice the vacuum raised such functionals' works by up to 0.013 J/m², which is 3% of a layered crystal's. A harder search of the wider cells was then added wherever a wider form competes, except in metallic elements, but such a plane may have a still lower one. The traction is that of the cut of the lowest rigid work, and on the learned potential another cut's peak is over 10% lower in 4% of planes.", "rigid_work_of_separation_J_per_m2": {"r2SCAN": 5.52, "PBEsol": 5.19, "r2SCAN+rVV10": 5.99}, "relaxed_work_of_separation_J_per_m2": {"r2SCAN": 3.73, "PBEsol": 3.52, "r2SCAN+rVV10": 4.23, "HSE06": 3.4}, "agreement_on_the_lowest_work": "The methods span 0.83 J/m², or 22% of their mean size.", "peak_traction_GPa": {"r2SCAN": 38.4, "PBEsol": 36.9, "r2SCAN+rVV10": 39.9}, "agreement_on_the_traction": "The methods span 3 GPa, or 8% of their mean size.", "opening_at_the_peak_r2SCAN_ang": 0.51, "Griffith_toughness_r2SCAN_MPa_sqrt_m": [1.05, 1.07], "stiffness_along_the_normal_r2SCAN_GPa": 361, "cut": {"bonds_broken_in_the_cell": "2 Hf–O of 2.05 Å, 4 Hf–O of 2.14 Å, 2 Hf–O of 2.24 Å, 2 O–O of 2.53 Å", "outermost_atoms": "2 O on both faces", "gap_between_its_atomic_planes_ang": 1.1, "bonds_broken_per_nm2": 24.3, "rigid_work_per_broken_bond_r2SCAN_eV": 1.42}, "perfect_crystal_r2SCAN": {"space_group": "P2_1/c (14)", "conventional_cell_to_which_the_indices_refer": {"a_ang": 5.109, "b_ang": 5.18, "c_ang": 5.281, "beta": 99.51}, "gap_eV": 4.55, "atoms": [{"element": "O", "neighbours_ang": "2 Hf at 2.047, 1 Hf at 2.136", "bader_charge_e": -1.3}, {"element": "O", "neighbours_ang": "1 Hf at 2.139, 1 Hf at 2.163, 2 Hf at 2.235, 1 O at 2.530, 1 O at 2.565", "bader_charge_e": -1.36}, {"element": "Hf", "neighbours_ang": "2 O at 2.047, 2 O at 2.137, 1 O at 2.163, 2 O at 2.235", "bader_charge_e": 2.66}]}, "rigid_opening_r2SCAN": {"columns": ["opening_ang", "energy_J_per_m2", "traction_GPa", "gap_eV"], "rows": ["0 | 0.0 | 0.01 | 4.66", "0.15 | 0.189 | 22.9 | 4.6", "0.3 | 0.628 | 34.2 | 4.54", "0.45 | 1.176 | 38.2 | 4.5", "0.51 | 1.406 | 38.4 | 4.48", "0.6 | 1.749 | 37.9 | 4.46", "0.8 | 2.473 | 34.2 | 4.39", "1.05 | 3.247 | 27.7 | 4.3", "1.4 | 4.058 | 19.1 | 3.98", "1.9 | 4.769 | 10.3 | 3.26", "2.6 | 5.235 | 4.04 | 2.72", "3.6 | 5.452 | 1.05 | 2.53", "apart | 5.521 | – | 2.91"]}, "starts_on_the_coarser_mesh_r2SCAN": [{"start": "the rigid cut", "cut": {"bonds_broken_in_the_cell": "2 Hf–O of 2.04 Å, 2 Hf–O of 2.05 Å, 4 Hf–O of 2.14 Å, 2 Hf–O of 2.24 Å, 2 O–O of 2.53 Å", "outermost_atoms": "1 O on both faces", "shape": "the sides interlock by 1.68 Å"}, "work_J_per_m2": 4.21, "ended": "with atoms on other sites"}, {"start": "the rigid cut", "work_J_per_m2": 3.73, "ended": "as the one given"}, {"start": "another start's end, with its atoms renumbered", "work_J_per_m2": 4.21}, {"start": "the rigid cut", "cut": {"bonds_broken_in_the_cell": "6 Hf–O of 2.14 Å, 2 Hf–O of 2.23 Å, 2 Hf–O of 2.24 Å, 2 O–O of 2.53 Å, 1 O–O of 2.57 Å", "outermost_atoms": "1 O on both faces", "shape": "the sides interlock by 0.49 Å"}, "work_J_per_m2": 3.93}, {"start": "the potential's lowest", "work_J_per_m2": 3.73}, {"start": "a shake of the best", "work_J_per_m2": 3.73}], "relaxed_slab_r2SCAN": {"slab_gap_eV": 4.58, "ionisation_energy_of_the_highest_filled_level_which_may_be_a_surface_state_eV": 6.23, "outermost_atoms_of_either_face": [{"element": "O", "depth_ang": 0.0, "moved_outwards_ang": 0.14, "moved_sideways_ang": 0.23, "neighbours_ang": "1 Hf at 1.949, 1 Hf at 2.039", "bader_charge_e": -1.26}, {"element": "O", "depth_ang": 0.21, "moved_outwards_ang": -0.03, "moved_sideways_ang": 0.18, "neighbours_ang": "1 Hf at 2.039, 1 Hf at 2.114, 1 Hf at 2.282", "bader_charge_e": -1.32}, {"element": "O", "depth_ang": 0.4, "moved_outwards_ang": 0.32, "moved_sideways_ang": 0.28, "neighbours_ang": "2 Hf at 1.968", "bader_charge_e": -1.27}, {"element": "Hf", "depth_ang": 0.61, "moved_outwards_ang": -0.23, "moved_sideways_ang": 0.18, "neighbours_ang": "1 O at 1.949, 1 O at 2.015, 1 O at 2.041, 1 O at 2.052, 1 O at 2.114", "bader_charge_e": 2.53}, {"element": "Hf", "depth_ang": 0.68, "moved_outwards_ang": -0.2, "moved_sideways_ang": 0.07, "neighbours_ang": "1 O at 1.956, 1 O at 1.973, 2 O at 2.039, 1 O at 2.167", "bader_charge_e": 2.57}], "structure": {"cell_ang": [[5.18, 0.0, 0.0], [0.0, 7.931, 0.0], [0.0, 0.0, 28.2]], "atoms_ang": ["O -1.072 -3.092 6.112", "O -3.746 -0.222 6.325", "Hf -2.267 -1.679 6.722", "Hf -2.800 1.522 6.794", "O -1.218 0.040 6.808", "O -4.062 3.010 6.507", "O -1.534 2.646 7.930", "O -3.821 -2.270 7.925", "Hf -0.077 4.021 7.694", "Hf -4.951 -0.414 8.253", "O -1.283 5.919 8.479", "O -3.533 1.057 8.547", "O -0.903 0.647 9.607", "O -3.944 3.637 9.580", "Hf -2.322 2.104 9.919", "Hf -2.803 5.403 9.957", "O -1.324 3.868 10.239", "O -4.259 6.849 10.140", "O -1.704 6.546 11.289", "O -3.820 1.607 11.329", "Hf -0.211 7.902 11.508", "Hf -4.972 3.425 11.602", "O -1.306 9.729 11.823", "O -3.479 4.783 11.853", "O -0.849 4.545 12.960", "O -3.926 7.474 13.007", "Hf -2.373 5.884 13.198", "Hf -2.807 9.301 13.303", "O -1.254 7.711 13.494", "O -4.331 10.640 13.541", "O -1.741 10.436 14.637", "O -3.844 5.435 14.684", "Hf -0.217 11.776 14.876", "Hf -4.963 7.262 14.980", "O -1.336 13.603 15.171", "O -3.439 8.601 15.219", "O -0.889 8.363 16.325", "O -3.896 11.348 16.355", "Hf -2.382 9.721 16.576", "Hf -2.801 13.174 16.670", "O -1.230 11.539 16.850", "O -4.294 14.531 16.889", "O -1.669 14.228 18.038", "O -3.914 9.278 17.940", "Hf -0.212 15.673 18.221", "Hf -4.912 11.042 18.259", "O -1.354 17.440 18.598", "O -3.493 12.499 18.571", "O -0.943 12.089 19.631", "O -3.873 15.158 19.700", "Hf -2.361 13.560 19.925", "Hf -2.667 17.056 20.485", "O -1.231 15.416 20.253", "O -4.124 18.431 20.249", "O -1.472 18.067 21.671", "O -3.809 13.106 21.371", "Hf -0.210 19.555 21.384", "Hf -4.857 14.825 21.456", "O -1.156 21.299 21.853", "O -3.662 16.238 22.066"]}}, "run_times": ["r²SCAN relaxation of the crystal, in VASP (12 atoms): 410 s on 32 vCPUs (AMD EPYC).", "a search of cuts and their faces on the learned potential PET-MAD (60 atoms): 1,212 s on 16 vCPUs (AMD EPYC).", "r²SCAN relaxation of a slab, in VASP, 5 runs (60 atoms): 2,463 to 21,642 s each on 32 vCPUs (AMD EPYC, Intel Xeon).", "r²SCAN relaxation of a slab, from a shake, in VASP (60 atoms): 2,244 s on 32 vCPUs (AMD EPYC).", "r²SCAN single point of a slab, in VASP, 6 runs (60 atoms): 524 to 3,425 s each on 32 vCPUs (AMD EPYC, Intel Xeon).", "r²SCAN single point of the closed cell, in VASP, 2 runs (60 atoms): 216 to 368 s each on 32 vCPUs (Intel Xeon).", "r²SCAN single point of a partly opened cut, in VASP, 11 runs (60 atoms): 283 to 635 s each on 32 vCPUs (AMD EPYC, Intel Xeon).", "PBEsol relaxation of the crystal, in VASP (12 atoms): 222 s on 32 vCPUs (AMD EPYC).", "PBEsol single point of the closed cell, in VASP (60 atoms): 274 s on 32 vCPUs (AMD EPYC).", "PBEsol single point of a slab, in VASP, 2 runs (60 atoms): 644 to 1,234 s each on 32 vCPUs (Intel Xeon).", "PBEsol single point of a partly opened cut, in VASP (60 atoms): 409 s on 32 vCPUs (AMD EPYC).", "r²SCAN+rVV10 single point of the closed cell, in VASP (60 atoms): 499 s on 32 vCPUs (AMD EPYC).", "r²SCAN+rVV10 single point of a slab, in VASP, 2 runs (60 atoms): 1,218 to 1,511 s each on 32 vCPUs (AMD EPYC).", "r²SCAN+rVV10 single point of a partly opened cut, in VASP (60 atoms): 433 s on 32 vCPUs (AMD EPYC).", "HSE06 single point of the closed cell, in VASP (60 atoms): 10,249 s on 32 vCPUs (AMD EPYC).", "HSE06 single point of a slab, in VASP (60 atoms): 9,633 s on 32 vCPUs (AMD EPYC).", "r²SCAN phonons and stiffness of the unstrained crystal, in VASP (24 atoms): 1,465 s on 32 vCPUs (Intel Xeon)."]}